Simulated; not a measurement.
{"formula": "Fr2TlScBr6", "space_group": "Fm-3m", "property": "effective masses", "method": {"name": "r²SCAN+rVV10 without spin–orbit coupling or phonons, as the bare bands' conductivity masses, averaged over each edge's carriers at 300 K", "program": "The DFT code and BoltzTraP2 26.3.1", "known_error": "We have no test on bands as narrow as its electrons', whose masses depend strongly on the functional, and whose real carriers often hop as small polarons, while in our tests the holes' masses of nine semiconductors were 13% off HSE06's."}, "notes": ["The distance to the next band is the least at one k-point, among the states within 0.1 eV of the edge.", "Spin–orbit coupling on its heavy atoms can change the masses markedly.", "The remaining notes are on the crystal's structure and ground state.", "Nearly all the compounds of Fr from which the hull is built are copies of like elements' compounds, so a missing competing phase is likelier than usual.", "The gap of a halide in r²SCAN+rVV10 is typically 25 to 35% too narrow, by our tests."], "structure": {"cell": {"a": 11.506}, "sites": [["Fr", "8c", 0.25, 0.25, 0.25], ["Tl", "4a", 0, 0, 0], ["Sc", "4b", 0.5, 0.5, 0.5], ["Br", "24e", 0.2709, 0, 0]], "relaxed_in": "r²SCAN+rVV10", "starting_structure": "a guess, made by putting other elements into another crystal's structure, with its cell estimated from like compounds, by learned potentials and a fit to DFT's volumes"}, "values": {"electron_mass_mₑ": 5.6, "electron_density_of_states_mass_mₑ": 9.9, "effective_density_of_conduction_states_at_300_K_per_cm3": 7.8e+20, "conduction_bottom_at": "L", "distance_to_the_next_conduction_band_eV": 0.0, "hole_mass_mₑ": 0.76, "hole_density_of_states_mass_mₑ": 1.8, "effective_density_of_valence_states_at_300_K_per_cm3": 5.9e+19, "valence_top_at": "L", "distance_to_the_next_valence_band_eV": 0.65}, "ground_state": {"method": "r²SCAN+rVV10", "program": "dft", "energy_above_hull_meV_per_atom": 22, "magnetic_order": "none"}, "run_times": {"this_property": ["r²SCAN+rVV10 single point with band energies, 2 runs (10 atoms, 3×3×3 k-mesh): 11 s (bands at 3 k-points) and 12 s (bands at 10 k-points) on 4 vCPUs (AMD EPYC).", "r²SCAN+rVV10 single point with band energies, 4 runs (10 atoms, 3×3×3 k-mesh): from 13 s (bands at 117 k-points) to 47 s (bands at 320 k-points) on 16 vCPUs (Intel Xeon), summing to 2.0 min.", "BoltzTraP2, band interpolation and Boltzmann transport (10 atoms, 4 bands, 167 irreducible k-points): 5 s on 4 vCPUs (AMD EPYC).", "Together these used 33 vCPU-minutes."]}}